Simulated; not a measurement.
{"material": "P6/mmm ScB₂(0001) on P2₁/c ZnAs₂(010)", "family": "metals on semiconductors and insulators", "design": {"substrate": "ZnAs2", "film": "ScB2", "fit": 1}, "method": "One abrupt interface between two stoichiometric slabs in vacuum, at 0 K, with the film strained to the substrate. Indices are on the axes of each space group's standard setting. Each crystal was relaxed beforehand in r²SCAN+rVV10 in VASP. The learned potential PET-MAD ranked its faces and endings, and with D3 chose the arrangement, and but for magnetic metals and some other magnets set the film's thinning and inner displacements and each slab's far face, which DFT holds as they are. r²SCAN+rVV10 in our DFT code (PAW, 480 eV, dipole correction) relaxed up to 6 Å on each side of the interface, and the same atoms of each slab alone, for up to three pairs of endings. The values are those of the pair with the highest work of separation less the cost of its two cuts, which is the potential's less what the bare slabs gain in DFT. Band edges are those of the unstrained bulk crystals in HSE06, plus any spin–orbit shift from r²SCAN in VASP, lined up by the atoms' potentials in each slab's middle, and followed to the interface along any field there.", "check_against_measurements": {"summary": "The barriers were compared with published measurements on 249 pairs, whatever face was measured and with a pair's two barriers related by its measured gap, and were 0.45 eV off for electrons and 0.53 for holes (root mean square), with the largest misses on wide gaps. Their differences between two substrates under one metal beat predicting none, though for electrons only narrowly without the gaps of over 5 eV, but those between two metals on one substrate didn't: they were 0.44 eV off against 0.38, though 70% of those measured at 0.2 eV or more had the right sign. The works were compared with those of 62 pairs, mostly from liquid drops on ceramics or glass and then raised by 28% (the median by which the solid metals' calculated surface energies exceed their liquids' measured surface tensions), and were 0.76 J/m² too high on average, most of all on nitrides, SiC and diamond, and their differences were worse than predicting none (1.04 against 0.54 J/m²). The dipole is unchecked. Where two metals' barriers were calculated to differ by 0.65 eV or more, the measured difference was typically a third of that, so a ranking of metals is the calculation's, and may not hold in real contacts. The 25 electron barriers that were calculated at 0.6 eV or less, with 1.5 eV or more for holes, were 0.5 eV too low on average. About a fifth of the library was added after this comparison: most of its magnets, ordered alloys and semimetals, every crystal of over 24 atoms, and those with Pr, Nd or a noble gas. Eleven electron barriers with those metals, seven of them Cr's, were then 0.77 eV off, or 0.43 without Cr on BN, which was 2.2 eV too low. Three more were stopped unfinished.", "properties": {"electron barrier": {"bar": "missed, with an error in a change of substrate of 0.63 eV, against a bar of 0.40 and 1.31 for predicting no change", "least_change_taken_as_resolved": "0.65 eV"}, "hole barrier": {"bar": "missed, with an error in a change of substrate of 0.80 eV, against a bar of 0.40 and 1.71 for predicting no change", "least_change_taken_as_resolved": "0.8 eV"}}, "failed": {"a barrier's change between two metals on one substrate": "an error of 0.44 eV, against a bar of 0.40 and 0.38 for predicting no change", "work of separation": "an error in a change of 1.04 J/m², against a bar of 0.45 and 0.54 for predicting no change"}}, "known_limit": "Against measurements of liquid metals on crystals with a gap, this method's works of separation did worse than predicting no change. They are those of ideal, clean faces, and can be many times the measured ones, above all on diamond, SiC and nitrides.", "warnings": ["Nothing tests how far the two crystals would react in time, or whether this interface could be grown. Other faces, endings or oxygen contents can give very different values."], "caution": "Some of these results are doubtful; see the notes after them.", "substrate": {"formula": "ZnAs2", "space_group": "P2_1/c", "lattice_lengths_A": [9.262, 7.651, 7.978], "face": "(010)", "cells_in_the_ending": 1, "outer_planes_before_relaxing": "As₂, ZnAs at 0.6 Å, Zn₂As₂ at 1.9 Å, ZnAs at 3.1 Å (the cut goes through a plane of As₄, and leaves it partly filled, with As₂)", "on_the_relaxed_bare_face": "each element's outermost atom lies at a depth of 0.0 Å for As and 0.9 Å for Zn", "hse06_gap_eV": 0.88, "r2scan_rvv10_gap_without_spin_orbit_coupling_eV": 0.49, "spin_orbit_coupling_included": true, "bare_ionisation_energy_eV": 5.32, "bare_electron_affinity_eV": 4.44}, "film": {"formula": "ScB2", "space_group": "P6/mmm", "lattice_lengths_A": [3.143, 3.143, 3.53], "face": "(0001)", "cells_in_the_ending": 1, "outer_planes_before_relaxing": "Sc, B₂ at 1.8 Å", "on_the_relaxed_bare_face": "each element's outermost atom lies at a depth of 0.0 Å for Sc and 1.7 Å for B", "note": "The lattice lengths are the unstrained crystal's, and the bare levels the strained film's.", "bare_work_function_eV": 4.01}, "fit": "9 cells of ScB₂(0001) on 1 of ZnAs₂(010), with [5-4-10] along [001], in 72.1 Å² and 180 atoms; the film is strained by −1.4% and −5.0% in the plane and +1.2% along its normal", "values": {"electron_barrier_eV": 0.54, "hole_barrier_eV": 0.34, "work_of_separation_J_per_m2": 2.55, "shortest_distance_across_A": 2.58, "interface_dipole_eV": -0.96}, "standard_errors": {}, "definitions": {"electron_barrier_eV": "The substrate's conduction edge less the Fermi level.", "hole_barrier_eV": "The Fermi level less the substrate's valence edge.", "work_of_separation_J_per_m2": "The energy to part the interface into two relaxed slabs, with the film still strained.", "shortest_distance_across_A": "The shortest distance between an atom of the substrate and one of the film.", "interface_dipole_eV": "How far joining raises the film's levels against the substrate's, from where a common vacuum level puts them."}, "search": ["the learned potential PET-MAD, with D3's dispersion, relaxed 32 placings of 2 pairs of endings, and has a work of separation of 2.89 J/m² for this one", "ZnAs₂ ends, before relaxing and in one cell of its face, in As₂, ZnAs at 0.6 Å, Zn₂As₂ at 1.9 Å, ZnAs at 3.1 Å (the cut goes through a plane of As₄, and leaves it partly filled, with As₂)", "ScB₂ ends, before relaxing and in one cell of its face, in Sc, B₂ at 1.8 Å"], "other_endings": ["in the same DFT with ScB₂ ending in B₂, Sc at 1.8 Å, which ranks 0.63 J/m² behind: electron barrier 0.83 eV, hole barrier 0.05 eV, dipole +0.56 eV and work of separation 1.92 J/m², with a bare work function of 5.82 eV for ScB₂ and B–As nearest across (its joined cell's furthest atom, of As, moved 2.99 Å; less sure, for charge in r²SCAN's own bands, a rearranged joined cell and the start of a reaction or of mixing)"], "bonding": "shortest distance across 2.58 Å (Sc–As, the film's atom first); contacts within 1.17 times their covalent radii and 0.7 Å of both atoms' shortest: Sc–As 20.8 per nm² at 2.58–3.34 Å, Sc–Zn 11.1 per nm² at 2.88–3.26 Å", "structure": {"cell_A": [[7.978, 0.0, 0.0], [-1.998, 9.044, 0.0], [0.0, 0.0, 50.4]], "symbols": "As As As Zn As Zn Zn As Zn As As As As As As Zn As Zn Zn As Zn As As As As As As Zn As Zn Zn As Zn As As As As As As Zn As Zn Zn As Zn As As As As As As Zn As Zn Zn As Zn As As As As As As Zn As Zn Zn As Zn As As As B B Sc B B Sc B B Sc B B Sc B B Sc B B Sc B B Sc B B Sc B B Sc B B Sc B B Sc B B Sc B B Sc B B Sc B B Sc B B Sc B B Sc B B Sc B B Sc B B Sc B B Sc B B Sc B B Sc B B Sc B B Sc B B Sc B B Sc B B Sc B B Sc B B Sc B B Sc B B Sc B B Sc B B Sc B B Sc B B Sc", "substrate_atoms": 72, "positions_from_the_learned_potential_A": [[2.82, 2.27, 7.06], [7.13, 2.18, 7.11], [0.96, 3.7, 7.78], [4.98, 3.02, 7.94], [2.99, 0.72, 8.94], [2.97, 8.6, 9.45], [-0.96, 8.57, 9.51], [7.01, 0.69, 9.04], [1.01, 3.54, 10.21], [4.98, 3.46, 10.42], [2.96, 2.17, 10.93], [7.02, 2.21, 10.97], [-1.02, 6.78, 11.09], [3.03, 6.85, 11.1], [1.02, 5.53, 11.6], [4.97, 5.45, 11.8], [-1.0, 8.44, 12.88], [6.98, 0.74, 12.91], [2.99, 0.74, 12.92], [2.99, 8.44, 12.95], [0.99, 5.52, 14.06], [5.0, 5.55, 14.26], [-0.98, 6.89, 14.75], [2.98, 6.84, 14.77], [3.0, 2.2, 14.89], [6.96, 2.16, 14.92], [0.98, 3.49, 15.41], [4.99, 3.52, 15.6], [2.99, 0.61, 16.71], [2.99, 8.31, 16.74], [-1.0, 8.31, 16.75], [6.98, 0.61, 16.78], [1.0, 3.52, 17.88], [4.97, 3.49, 18.08], [2.97, 2.16, 18.57], [6.99, 2.2, 18.6], [-1.01, 6.84, 18.71], [3.01, 6.89, 18.74], [1.01, 5.55, 19.23], [4.98, 5.52, 19.43], [-1.0, 8.44, 20.53], [6.98, 0.74, 20.56], [2.99, 0.74, 20.57], [2.99, 8.44, 20.61], [0.99, 5.52, 21.71], [5.0, 5.55, 21.91], [-0.98, 6.89, 22.4], [2.98, 6.84, 22.42], [3.0, 2.2, 22.54], [6.96, 2.16, 22.57], [0.98, 3.49, 23.06], [4.99, 3.52, 23.25], [2.99, 0.61, 24.36], [2.99, 8.31, 24.39], [-1.0, 8.31, 24.4], [6.98, 0.61, 24.43], [0.97, 3.53, 25.45], [5.01, 3.47, 25.68], [2.93, 2.23, 26.17], [7.05, 2.22, 26.21], [-1.17, 7.1, 26.58], [3.08, 6.83, 26.36], [0.9, 5.78, 26.31], [5.04, 5.26, 27.33], [-0.94, 8.4, 28.67], [7.46, 1.53, 28.54], [2.63, 1.55, 28.52], [5.05, 0.75, 28.85], [1.04, 5.09, 28.56], [3.26, 4.15, 28.96], [6.77, 4.21, 28.95], [2.98, 7.4, 28.79], [-1.57, 8.13, 43.34], [7.23, 0.42, 43.34], [4.71, 7.8, 41.65], [-1.57, 8.13, 39.84], [7.23, 0.43, 39.84], [4.71, 7.8, 38.06], [-1.57, 8.13, 36.27], [7.23, 0.43, 36.27], [4.71, 7.8, 34.49], [-1.58, 8.13, 32.67], [7.22, 0.43, 32.69], [4.72, 7.9, 30.85], [-0.24, 2.1, 43.34], [6.56, 3.44, 43.34], [6.04, 1.77, 41.65], [-0.24, 2.1, 39.84], [6.56, 3.44, 39.84], [6.04, 1.77, 38.06], [-0.24, 2.1, 36.27], [6.56, 3.44, 36.27], [6.05, 1.77, 34.51], [-0.23, 2.11, 32.73], [6.57, 3.46, 32.74], [6.08, 1.85, 31.03], [2.64, 1.1, 43.34], [1.46, 2.43, 43.34], [0.94, 0.76, 41.65], [2.65, 1.1, 39.84], [1.47, 2.44, 39.84], [0.95, 0.77, 38.06], [2.64, 1.1, 36.27], [1.46, 2.44, 36.27], [0.94, 0.76, 34.5], [2.64, 1.07, 32.74], [1.47, 2.42, 32.75], [0.96, 0.77, 30.96], [5.52, 0.09, 43.34], [4.35, 1.43, 43.34], [1.83, 8.8, 41.65], [5.53, 0.09, 39.84], [4.35, 1.43, 39.84], [1.83, 8.8, 38.06], [5.53, 0.1, 36.27], [4.35, 1.43, 36.27], [1.83, 8.8, 34.5], [5.53, 0.1, 32.7], [4.36, 1.42, 32.74], [1.76, 8.81, 30.97], [-0.91, 5.12, 43.34], [5.9, 6.45, 43.34], [5.38, 4.78, 41.65], [-0.9, 5.12, 39.84], [5.9, 6.45, 39.84], [5.38, 4.79, 38.06], [-0.9, 5.12, 36.27], [5.9, 6.46, 36.27], [5.38, 4.8, 34.5], [-0.91, 5.12, 32.7], [5.89, 6.47, 32.66], [5.29, 4.79, 31.0], [1.97, 4.11, 43.34], [0.8, 5.44, 43.34], [0.28, 3.78, 41.65], [1.98, 4.11, 39.84], [0.8, 5.45, 39.84], [0.28, 3.78, 38.06], [1.98, 4.11, 36.27], [0.8, 5.45, 36.27], [0.28, 3.79, 34.51], [1.98, 4.11, 32.74], [0.79, 5.44, 32.69], [0.35, 3.73, 30.97], [4.85, 3.11, 43.34], [3.68, 4.44, 43.34], [3.16, 2.77, 41.65], [4.86, 3.11, 39.84], [3.68, 4.45, 39.84], [3.16, 2.78, 38.06], [4.86, 3.11, 36.27], [3.68, 4.45, 36.27], [3.16, 2.77, 34.51], [4.87, 3.12, 32.73], [3.67, 4.46, 32.75], [3.18, 2.71, 31.09], [1.31, 7.13, 43.34], [0.13, 8.46, 43.34], [-0.39, 6.79, 41.65], [1.31, 7.13, 39.84], [0.13, 8.46, 39.84], [-0.38, 6.79, 38.06], [1.31, 7.13, 36.27], [0.13, 8.47, 36.27], [-0.39, 6.8, 34.49], [1.3, 7.12, 32.68], [0.11, 8.44, 32.7], [-0.4, 6.71, 30.88], [4.19, 6.12, 43.34], [3.01, 7.45, 43.34], [2.49, 5.79, 41.65], [4.19, 6.12, 39.84], [3.02, 7.46, 39.84], [2.5, 5.79, 38.06], [4.19, 6.12, 36.27], [3.01, 7.46, 36.27], [2.49, 5.8, 34.5], [4.19, 6.15, 32.69], [3.02, 7.48, 32.68], [2.5, 5.81, 30.99]], "relaxed_positions_A": [[2.82, 2.27, 7.06], [7.13, 2.18, 7.11], [0.96, 3.7, 7.78], [4.98, 3.02, 7.94], [2.99, 0.72, 8.94], [2.97, 8.6, 9.45], [-0.96, 8.57, 9.51], [7.01, 0.69, 9.04], [1.01, 3.54, 10.21], [4.98, 3.46, 10.42], [2.96, 2.17, 10.93], [7.02, 2.21, 10.97], [-1.02, 6.78, 11.09], [3.03, 6.85, 11.1], [1.02, 5.53, 11.6], [4.97, 5.45, 11.8], [-1.0, 8.44, 12.88], [6.98, 0.74, 12.91], [2.99, 0.74, 12.92], [2.99, 8.44, 12.95], [0.99, 5.52, 14.06], [5.0, 5.55, 14.26], [-0.98, 6.89, 14.75], [2.98, 6.84, 14.77], [3.0, 2.2, 14.89], [6.96, 2.16, 14.92], [0.98, 3.49, 15.41], [4.99, 3.52, 15.6], [2.99, 0.61, 16.71], [2.99, 8.31, 16.74], [-1.0, 8.31, 16.75], [6.98, 0.61, 16.78], [1.0, 3.52, 17.88], [4.97, 3.49, 18.08], [2.97, 2.16, 18.57], [6.99, 2.2, 18.6], [-1.01, 6.84, 18.71], [3.01, 6.89, 18.74], [1.01, 5.55, 19.23], [4.98, 5.52, 19.43], [-1.0, 8.44, 20.53], [6.98, 0.74, 20.56], [2.99, 0.74, 20.57], [2.99, 8.44, 20.61], [0.99, 5.52, 21.71], [5.0, 5.55, 21.91], [-0.98, 6.89, 22.4], [2.98, 6.84, 22.42], [3.0, 2.2, 22.54], [6.96, 2.16, 22.57], [0.98, 3.49, 23.06], [4.99, 3.52, 23.25], [2.99, 0.61, 24.36], [2.99, 8.31, 24.39], [-1.0, 8.31, 24.4], [6.98, 0.61, 24.43], [0.99, 3.51, 25.45], [5.02, 3.46, 25.69], [2.96, 2.21, 26.18], [7.06, 2.21, 26.22], [-1.11, 7.1, 26.59], [3.1, 6.85, 26.41], [0.94, 5.77, 26.33], [5.05, 5.3, 27.27], [-0.92, 8.49, 28.7], [7.45, 1.6, 28.59], [2.65, 1.54, 28.54], [5.05, 0.75, 28.9], [1.03, 5.09, 28.6], [3.25, 4.12, 28.98], [6.73, 4.29, 28.99], [3.04, 7.38, 28.85], [-1.6, 8.12, 43.4], [7.2, 0.41, 43.4], [4.68, 7.79, 41.72], [-1.59, 8.12, 39.9], [7.2, 0.42, 39.9], [4.69, 7.79, 38.12], [-1.59, 8.13, 36.34], [7.2, 0.42, 36.33], [4.69, 7.79, 34.54], [-1.6, 8.12, 32.74], [7.2, 0.42, 32.75], [4.69, 7.86, 30.97], [-0.27, 2.1, 43.4], [6.53, 3.43, 43.4], [6.01, 1.76, 41.72], [-0.26, 2.1, 39.9], [6.54, 3.43, 39.9], [6.02, 1.76, 38.12], [-0.26, 2.1, 36.34], [6.54, 3.44, 36.33], [6.02, 1.76, 34.56], [-0.25, 2.1, 32.79], [6.55, 3.45, 32.79], [6.05, 1.83, 31.11], [2.61, 1.09, 43.4], [1.44, 2.42, 43.4], [0.92, 0.76, 41.72], [2.62, 1.09, 39.9], [1.44, 2.43, 39.9], [0.92, 0.76, 38.12], [2.62, 1.09, 36.34], [1.44, 2.43, 36.33], [0.92, 0.75, 34.55], [2.62, 1.07, 32.78], [1.44, 2.42, 32.78], [0.93, 0.75, 31.02], [5.49, 0.09, 43.4], [4.32, 1.42, 43.4], [1.8, 8.79, 41.72], [5.5, 0.09, 39.9], [4.32, 1.42, 39.9], [1.8, 8.8, 38.12], [5.5, 0.09, 36.34], [4.32, 1.43, 36.33], [1.8, 8.79, 34.55], [5.5, 0.09, 32.76], [4.33, 1.41, 32.78], [1.76, 8.79, 31.03], [-0.93, 5.11, 43.4], [5.87, 6.44, 43.4], [5.35, 4.77, 41.72], [-0.93, 5.11, 39.9], [5.87, 6.45, 39.9], [5.35, 4.78, 38.12], [-0.93, 5.11, 36.34], [5.87, 6.45, 36.33], [5.35, 4.79, 34.56], [-0.93, 5.12, 32.76], [5.86, 6.46, 32.72], [5.27, 4.78, 31.08], [1.95, 4.11, 43.4], [0.77, 5.44, 43.4], [0.25, 3.77, 41.72], [1.95, 4.1, 39.9], [0.77, 5.44, 39.9], [0.26, 3.77, 38.12], [1.95, 4.11, 36.34], [0.77, 5.45, 36.33], [0.26, 3.78, 34.57], [1.95, 4.11, 32.78], [0.77, 5.44, 32.74], [0.29, 3.74, 31.04], [4.83, 3.1, 43.4], [3.65, 4.43, 43.4], [3.13, 2.76, 41.72], [4.83, 3.1, 39.9], [3.65, 4.44, 39.9], [3.14, 2.77, 38.12], [4.83, 3.1, 36.34], [3.65, 4.44, 36.33], [3.14, 2.77, 34.57], [4.84, 3.11, 32.78], [3.64, 4.45, 32.8], [3.17, 2.72, 31.15], [1.28, 7.12, 43.4], [0.11, 8.45, 43.4], [-0.41, 6.78, 41.72], [1.29, 7.12, 39.9], [0.11, 8.46, 39.9], [-0.41, 6.79, 38.12], [1.29, 7.12, 36.34], [0.11, 8.46, 36.33], [-0.41, 6.79, 34.55], [1.28, 7.12, 32.74], [0.1, 8.44, 32.76], [-0.43, 6.73, 30.96], [4.16, 6.11, 43.4], [2.99, 7.45, 43.4], [2.47, 5.78, 41.72], [4.17, 6.11, 39.9], [2.99, 7.45, 39.9], [2.47, 5.78, 38.12], [4.17, 6.12, 36.34], [2.99, 7.46, 36.33], [2.47, 5.79, 34.55], [4.16, 6.14, 32.74], [2.99, 7.48, 32.74], [2.48, 5.8, 31.05]], "largest_force_eV_per_A": 0.038}, "notes_on_the_results": {"warnings": ["ZnAs₂'s bare levels, and so the dipole, are those of its partly filled plane, and may be far from a real surface's. So may the line-up, where the crystals hardly bond.", "The joined cell has rearranged, moving an atom of As in ZnAs₂ by 2.8 Å, and another search could end elsewhere."]}, "run_times": ["structure search with the learned potential PET-MAD and D3 (180 atoms): 428 s on 16 vCPUs (AMD EPYC).", "r²SCAN+rVV10 potentials and edges of a bulk crystal in our DFT code (24 atoms): 14 s on 16 vCPUs (AMD EPYC).", "HSE06 band edges of a bulk crystal in our DFT code (24 atoms): 10 s on 60 vCPUs (AMD EPYC).", "r²SCAN+rVV10 relaxation of a slab in our DFT code, 5 runs (72 to 180 atoms): 72 to 356 s each on 16 vCPUs (AMD EPYC).", "r²SCAN+rVV10 single point of a slab in our DFT code, 5 runs (72 to 180 atoms): 93 to 516 s each on 16 vCPUs (AMD EPYC)."]}